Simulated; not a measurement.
{"material": "R-3m PtCoO₂(01-12) on P6₃mc InN(11-20)", "family": "metals on semiconductors and insulators", "design": {"substrate": "InN", "film": "PtCoO2", "fit": 1}, "method": "One abrupt interface between two stoichiometric slabs in vacuum, at 0 K, with the film strained to the substrate. Indices are on the axes of each space group's standard setting. Each crystal was relaxed beforehand in r²SCAN+rVV10 in VASP. The learned potential PET-MAD ranked its faces and endings, and with D3 chose the arrangement, and but for magnetic metals and some other magnets set the film's thinning and inner displacements and each slab's far face, which DFT holds as they are. r²SCAN+rVV10 in our DFT code (PAW, 480 eV, dipole correction) relaxed up to 6 Å on each side of the interface, and the same atoms of each slab alone, for up to three pairs of endings. The values are those of the pair with the highest work of separation less the cost of its two cuts, which is the potential's less what the bare slabs gain in DFT. Band edges are those of the unstrained bulk crystals in HSE06, plus any spin–orbit shift from r²SCAN in VASP, lined up by the atoms' potentials in each slab's middle, and followed to the interface along any field there.", "check_against_measurements": {"summary": "The barriers were compared with published measurements on 249 pairs, whatever face was measured and with a pair's two barriers related by its measured gap, and were 0.45 eV off for electrons and 0.53 for holes (root mean square), with the largest misses on wide gaps. Their differences between two substrates under one metal beat predicting none, though for electrons only narrowly without the gaps of over 5 eV, but those between two metals on one substrate didn't: they were 0.44 eV off against 0.38, though 70% of those measured at 0.2 eV or more had the right sign. The works were compared with those of 62 pairs, mostly from liquid drops on ceramics or glass and then raised by 28% (the median by which the solid metals' calculated surface energies exceed their liquids' measured surface tensions), and were 0.76 J/m² too high on average, most of all on nitrides, SiC and diamond, and their differences were worse than predicting none (1.04 against 0.54 J/m²). The dipole is unchecked. Where two metals' barriers were calculated to differ by 0.65 eV or more, the measured difference was typically a third of that, so a ranking of metals is the calculation's, and may not hold in real contacts. The 25 electron barriers that were calculated at 0.6 eV or less, with 1.5 eV or more for holes, were 0.5 eV too low on average. About a fifth of the library was added after this comparison: most of its magnets, ordered alloys and semimetals, every crystal of over 24 atoms, and those with Pr, Nd or a noble gas. Eleven electron barriers with those metals, seven of them Cr's, were then 0.77 eV off, or 0.43 without Cr on BN, which was 2.2 eV too low. Three more were stopped unfinished.", "properties": {"electron barrier": {"bar": "missed, with an error in a change of substrate of 0.63 eV, against a bar of 0.40 and 1.31 for predicting no change", "least_change_taken_as_resolved": "0.65 eV"}, "hole barrier": {"bar": "missed, with an error in a change of substrate of 0.80 eV, against a bar of 0.40 and 1.71 for predicting no change", "least_change_taken_as_resolved": "0.8 eV"}}, "failed": {"a barrier's change between two metals on one substrate": "an error of 0.44 eV, against a bar of 0.40 and 0.38 for predicting no change", "work of separation": "an error in a change of 1.04 J/m², against a bar of 0.45 and 0.54 for predicting no change"}}, "warnings": ["Nothing tests how far the two crystals would react in time, or whether this interface could be grown. Other faces, endings or oxygen contents can give very different values."], "caution": "Some of these results are doubtful; see the notes after them.", "substrate": {"formula": "InN", "space_group": "P6_3mc", "lattice_lengths_A": [3.54, 3.54, 5.723], "face": "(11-20)", "cells_in_the_ending": 1, "outer_planes_before_relaxing": "In₂N₂, In₂N₂ at 1.8 Å", "on_the_relaxed_bare_face": "each element's outermost atom lies at a depth of 0.0 Å for N and 0.2 Å for In", "hse06_gap_eV": 0.68, "r2scan_rvv10_gap_without_spin_orbit_coupling_eV": 0.04, "spin_orbit_coupling_included": true, "bare_ionisation_energy_eV": 5.95, "bare_electron_affinity_eV": 5.27}, "film": {"formula": "PtCoO2", "space_group": "R-3m", "lattice_lengths_A": [2.815, 2.815, 17.819], "face": "(01-12)", "cells_in_the_ending": 1, "outer_planes_before_relaxing": "O, PtCo at 0.5 Å, O at 1.1 Å, O at 2.4 Å", "on_the_relaxed_bare_face": "each element's outermost atom lies at a depth of 0.0 Å for O, 0.5 Å for Co and 0.6 Å for Pt", "note": "The lattice lengths are the unstrained crystal's, and the bare levels the strained film's.", "bare_work_function_eV": 5.06}, "fit": "2 cells of PtCoO₂(01-12) on 1 of InN(11-20), with [2-1-10] along [0001], in 35.1 Å² and 92 atoms; the film is strained by +1.6% and −0.4% in the plane and −0.3% along its normal", "values": {"electron_barrier_eV": -0.72, "hole_barrier_eV": 1.4, "work_of_separation_J_per_m2": 1.83, "shortest_distance_across_A": 1.99, "interface_dipole_eV": 0.51}, "standard_errors": {"electron_barrier_eV": 0.72, "hole_barrier_eV": 0.72, "interface_dipole_eV": 0.72}, "definitions": {"electron_barrier_eV": "The substrate's conduction edge less the Fermi level.", "hole_barrier_eV": "The Fermi level less the substrate's valence edge.", "work_of_separation_J_per_m2": "The energy to part the interface into two relaxed slabs, with the film still strained.", "shortest_distance_across_A": "The shortest distance between an atom of the substrate and one of the film.", "interface_dipole_eV": "How far joining raises the film's levels against the substrate's, from where a common vacuum level puts them.", "standard_errors": "Rough allowances for tied endings, a field in a slab, charge in r²SCAN's bands or a semimetal's gap on the k-mesh. They aren't statistical, and leave out the method's own error."}, "search": ["the learned potential PET-MAD, with D3's dispersion, relaxed 32 placings, and has a work of separation of 1.82 J/m² for this one", "InN ends, before relaxing and in one cell of its face, in In₂N₂, In₂N₂ at 1.8 Å", "PtCoO₂ ends, before relaxing and in one cell of its face, in O, PtCo at 0.5 Å, O at 1.1 Å, O at 2.4 Å"], "other_endings": [], "bonding": "shortest distance across 1.99 Å (Co–N, the film's atom first); contacts within 1.17 times their covalent radii and 0.7 Å of both atoms' shortest: Co–N 2.8 per nm² at 1.99 Å, Pt–N 2.8 per nm² at 2.24 Å, O–In 2.8 per nm² at 2.37 Å, Pt–In 2.8 per nm² at 2.54 Å, Co–In 2.8 per nm² at 2.67 Å", "structure": {"cell_A": [[5.723, 0.0, 0.0], [0.0, 6.132, 0.0], [0.0, 0.0, 48.0]], "symbols": "In In N N In In N N In In N N In In N N In In N N In In N N In In N N In In N N In In N N In In N N In In N N In In N N In In N N O Co Pt O O Co Pt O O Co Pt O O Co Pt O O Co Pt O O Co Pt O O Co Pt O O Co Pt O O Co Pt O O Co Pt O", "substrate_atoms": 52, "positions_from_the_learned_potential_A": [[5.6, 3.88, 7.7], [2.74, 2.25, 7.7], [3.57, 4.13, 7.45], [0.71, 2.0, 7.45], [0.01, 0.99, 9.2], [2.87, 5.14, 9.2], [3.57, 1.03, 9.24], [0.71, 5.1, 9.24], [0.0, 4.08, 11.04], [2.87, 2.05, 11.04], [3.56, 4.1, 11.0], [0.7, 2.03, 11.0], [0.01, 1.02, 12.78], [2.87, 5.11, 12.78], [3.57, 1.02, 12.78], [0.7, 5.11, 12.78], [0.01, 4.09, 14.55], [2.87, 2.04, 14.55], [3.57, 4.09, 14.55], [0.7, 2.04, 14.55], [0.01, 1.02, 16.32], [2.87, 5.11, 16.32], [3.57, 1.02, 16.32], [0.7, 5.11, 16.32], [0.01, 4.09, 18.09], [2.87, 2.04, 18.09], [3.57, 4.09, 18.09], [0.7, 2.04, 18.09], [0.01, 1.02, 19.86], [2.87, 5.11, 19.86], [3.57, 1.02, 19.86], [0.7, 5.11, 19.86], [0.01, 4.09, 21.63], [2.87, 2.04, 21.63], [3.57, 4.09, 21.63], [0.7, 2.04, 21.63], [0.01, 1.02, 23.4], [2.87, 5.11, 23.4], [3.57, 1.02, 23.4], [0.7, 5.11, 23.4], [5.71, 4.08, 25.13], [2.85, 2.06, 25.12], [3.55, 4.1, 25.2], [0.69, 2.04, 25.2], [0.01, 1.02, 27.0], [2.84, 5.14, 26.96], [3.59, 1.0, 26.84], [0.68, 5.13, 26.9], [5.69, 4.05, 28.55], [2.85, 2.08, 28.48], [3.46, 4.12, 28.78], [0.75, 2.1, 28.72], [5.24, 5.24, 40.55], [3.81, 4.17, 40.06], [5.24, 0.98, 40.01], [5.24, 2.95, 39.61], [3.81, 4.57, 38.25], [5.24, 3.44, 37.76], [3.81, 0.38, 37.72], [3.81, 2.31, 37.23], [5.24, 3.96, 35.94], [3.81, 2.82, 35.42], [5.24, 5.89, 35.42], [5.25, 1.69, 34.91], [3.82, 3.32, 33.62], [5.26, 2.18, 33.09], [3.8, 5.27, 33.18], [3.81, 1.06, 32.65], [5.24, 2.69, 31.29], [3.82, 1.49, 30.8], [5.24, 4.7, 30.99], [5.2, 0.4, 30.32], [2.38, 5.24, 40.55], [0.95, 4.17, 40.06], [2.38, 0.98, 40.01], [2.38, 2.95, 39.61], [0.95, 4.57, 38.25], [2.38, 3.44, 37.76], [0.95, 0.38, 37.72], [0.95, 2.31, 37.23], [2.38, 3.96, 35.94], [0.95, 2.82, 35.42], [2.38, 5.89, 35.42], [2.38, 1.69, 34.9], [0.97, 3.33, 33.6], [2.38, 2.2, 33.06], [1.03, 5.27, 33.08], [0.98, 1.06, 32.53], [2.38, 2.69, 31.19], [0.9, 1.53, 30.63], [2.43, 4.65, 30.65], [2.4, 0.44, 30.14]], "relaxed_positions_A": [[5.6, 3.88, 7.7], [2.74, 2.25, 7.7], [3.57, 4.13, 7.45], [0.71, 2.0, 7.45], [0.01, 0.99, 9.2], [2.87, 5.14, 9.2], [3.57, 1.03, 9.24], [0.71, 5.1, 9.24], [0.0, 4.08, 11.04], [2.87, 2.05, 11.04], [3.56, 4.1, 11.0], [0.7, 2.03, 11.0], [0.01, 1.02, 12.78], [2.87, 5.11, 12.78], [3.57, 1.02, 12.78], [0.7, 5.11, 12.78], [0.01, 4.09, 14.55], [2.87, 2.04, 14.55], [3.57, 4.09, 14.55], [0.7, 2.04, 14.55], [0.01, 1.02, 16.32], [2.87, 5.11, 16.32], [3.57, 1.02, 16.32], [0.7, 5.11, 16.32], [0.01, 4.09, 18.09], [2.87, 2.04, 18.09], [3.57, 4.09, 18.09], [0.7, 2.04, 18.09], [0.01, 1.02, 19.86], [2.87, 5.11, 19.86], [3.57, 1.02, 19.86], [0.7, 5.11, 19.86], [0.01, 4.09, 21.63], [2.87, 2.04, 21.63], [3.57, 4.09, 21.63], [0.7, 2.04, 21.63], [0.01, 1.02, 23.4], [2.87, 5.11, 23.4], [3.57, 1.02, 23.4], [0.7, 5.11, 23.4], [5.71, 4.08, 25.14], [2.84, 2.05, 25.12], [3.54, 4.08, 25.18], [0.68, 2.03, 25.21], [-0.01, 1.01, 27.01], [2.83, 5.1, 26.96], [3.57, 0.97, 26.84], [0.67, 5.12, 26.9], [5.67, 4.05, 28.58], [2.8, 2.08, 28.45], [3.45, 4.07, 28.76], [0.72, 2.09, 28.74], [5.28, 5.29, 40.59], [3.85, 4.22, 40.09], [5.28, 1.03, 40.04], [5.28, 3.0, 39.64], [3.85, 4.62, 38.29], [5.28, 3.49, 37.8], [3.85, 0.42, 37.75], [3.85, 2.36, 37.27], [5.28, 4.0, 35.97], [3.85, 2.87, 35.46], [5.28, 5.93, 35.46], [5.29, 1.73, 34.95], [3.85, 3.37, 33.65], [5.3, 2.21, 33.12], [3.84, 5.31, 33.19], [3.84, 1.09, 32.67], [5.27, 2.7, 31.32], [3.85, 1.51, 30.83], [5.29, 4.71, 31.01], [5.22, 0.41, 30.35], [2.42, 5.29, 40.59], [0.99, 4.22, 40.09], [2.42, 1.03, 40.04], [2.42, 3.0, 39.64], [0.99, 4.62, 38.29], [2.42, 3.49, 37.8], [0.99, 0.42, 37.75], [0.99, 2.36, 37.27], [2.42, 4.0, 35.97], [0.99, 2.87, 35.46], [2.42, 5.93, 35.46], [2.42, 1.73, 34.93], [1.0, 3.37, 33.63], [2.41, 2.24, 33.09], [1.06, 5.3, 33.11], [1.01, 1.09, 32.56], [2.4, 2.72, 31.22], [0.92, 1.55, 30.65], [2.43, 4.66, 30.67], [2.44, 0.47, 30.15]], "largest_force_eV_per_A": 0.036}, "notes_on_the_results": {"known_limit": "Against measurements of liquid metals on crystals with a gap, this method's works of separation did worse than predicting no change. They are those of ideal, clean faces, and can be many times the measured ones, above all on diamond, SiC and nitrides. ", "warnings": ["r²SCAN all but closes InN's gap, so its edges are less sure.", "The Fermi level has reached r²SCAN's own conduction band, whose carriers hold it back, so the barriers are less sure. The edges are read just behind the relaxed atoms.", "A negative barrier's size isn't reliable, since the edges were corrected after the charge had settled, and the k-mesh misses the band's extremum. It means that there is little or no barrier, and that the other is about the gap."]}, "run_times": ["structure search with the learned potential PET-MAD and D3 (92 atoms): 144 s on 16 vCPUs (AMD EPYC).", "r²SCAN+rVV10 potentials and edges of a bulk crystal in our DFT code (4 atoms): 4 s on 16 vCPUs (AMD EPYC).", "HSE06 band edges of a bulk crystal in our DFT code (4 atoms): 6 s on 16 vCPUs (AMD EPYC).", "r²SCAN+rVV10 relaxation of a slab in our DFT code, 3 runs (40 to 92 atoms): 64 to 185 s each on 16 vCPUs (AMD EPYC, Intel Xeon).", "r²SCAN+rVV10 single point of a slab in our DFT code, 3 runs (40 to 92 atoms): 74 to 182 s each on 16 vCPUs (Intel Xeon)."]}